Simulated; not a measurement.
{"formula": "PSeAt", "space_group": "P2_1/c", "property": "electric field gradients and quadrupole couplings", "method": {"name": "r²SCAN+rVV10", "program": "dft", "known_error": "In our tests on 74 crystals, 83 quadrupole couplings of various elements lay typically 10% from the measured ones, and within 25% four times in five, though small ones can be far off."}, "notes": ["The gradients are for atoms at rest. Vzz is the tensor's principal value of largest size.", "Spin–orbit coupling is left out, which can move the gradients at and beside At. In our tests it moved some heavy elements' by next to nothing, and Bi's in Bi₂Se₃ by over half.", "We haven't compared a gradient at At with measurement, so the known error doesn't cover it.", "The remaining notes are on the crystal's structure and ground state.", "Nearly all the compounds of At from which the hull is built are copies of like elements' compounds, so a missing competing phase is likelier than usual.", "Spin–orbit coupling, left out unless a result names it, is strong in At. In our r²SCAN tests it raised four astatides' formation energies by 0.2 eV per At atom, lowered KAtF₄'s by as much, and narrowed the astatides' gaps by up to 0.9 eV.", "The gap in r²SCAN+rVV10 is typically 20 to 30% too narrow, by our tests.", "With spin–orbit coupling a gap in r²SCAN+rVV10 is usually too narrow, so it needn't be nearer the real one than the gap without."], "values": {"sites": {"P": {"Vzz_1e21_V_per_m2": -7.83, "asymmetry": 0.13}, "Se": {"Vzz_1e21_V_per_m2": -41.9, "asymmetry": 0.57}, "At": {"Vzz_1e21_V_per_m2": 190, "asymmetry": 0.12, "Vzz_axis": "towards a neighbouring P"}}}, "structure": {"cell": {"a": 8.925, "b": 4.386, "c": 13.659, "beta": 135.8}, "sites": [["P", "4e", 0.0048, 0.167, 0.353], ["Se", "4e", 0.2119, 0.0292, 0.3185], ["At", "4e", 0.318, 0.028, 0.0876]], "relaxed_in": "r²SCAN+rVV10", "starting_structure": "a guess, made by putting other elements into another crystal's structure, with its cell estimated from like compounds, by learned potentials and a fit to DFT's volumes"}, "ground_state": {"method": "r²SCAN+rVV10", "program": "dft", "energy_above_hull_meV_per_atom": 40, "magnetic_order": "none"}, "notes_on_the_results": {"notes": ["Among the atoms of At, Vzz lies along 2 different directions.", "By Löwdin's projections, At's p orbital along the axis of Vzz holds 1.24 electrons, and the two across it 1.89 each on average. These counts move charge from anions to cations, so they compare only between sites with like neighbours, and to about 0.03 electron. In our tests such counts followed large changes of a gradient, but not always those of about 10%."]}, "run_times": {"this_property": ["r²SCAN+rVV10 single point with electric field gradients (12 atoms, 108 k-points): 19 s on 16 vCPUs (Intel Xeon).", "r²SCAN+rVV10 single point (12 atoms, 108 k-points): 18 s on 16 vCPUs (Intel Xeon).", "Together these used 9.9 vCPU-minutes."]}}